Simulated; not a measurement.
{"property": "nucleation of a metal on a surface: a small cluster, flat against heaped", "metal": "Cu", "atoms": 6, "substrate": "Ag(111)", "series": ["Cu clusters on Ag(111), by the number of atoms", "Clusters of 6 atoms on Ag(111), by the metal", "Clusters of 6 Cu atoms, by the substrate"], "slab": "The slab was cut from the bulk crystal, and its lowest 32 atoms are held. Its cell has 64 atoms.", "method": "Plane-wave PAW DFT, with a dipole correction, a 3×3 k-mesh and 0.15 eV of Gaussian smearing, from which the energies are extrapolated to none. r²SCAN+rVV10 (cutoff 450 eV) chose the structures. RPBE (420 eV) and PBEsol (420 eV) relaxed those again wherever they give a value, with no wider search. Each of these has its own lattice constant. In the DFT code each final energy had a search for lower electronic states with collinear spins, which doesn't try every magnetic order. There is no spin–orbit, zero-point or thermal term, and no vibrations were calculated. The free atom is in each method's lowest state, which needn't be the real atom's.", "search": "The learned potentials PET-MAD-S v1.6.0 and PET-OMat-S v1.0.0 (with D3) relaxed 200 random, grown and altered starts, and any that split or came within 4.3 Å of its periodic image was dropped. r²SCAN+rVV10 at 450 eV on a 2×2 k-mesh shifted off Γ began to relax 21 of their low structures, and went on with 7, of which 4 had the full settings. A potential also chose some of the relaxations' steps, but every structure here ends on DFT's own forces (at most 0.06 eV/Å, or 0.08 in the other relaxed methods).", "definitions": "A cluster is heaped if an atom sits on top of others, or stands over 1.2 Å above one and clearly further from the slab, so an upright one counts. Any other is called flat, and can be tilted, puckered or even three-dimensional. Either may be a saddle. One under which a bond of the slab has parted counts apart, as reacted. Reactions, alloying and defects weren't searched for. But for their difference, the energies are of the lower of flat and heaped, and a positive binding is a gain.", "known_errors": "This method missed our own marks against measurements. In r²SCAN+rVV10, dimers' binding on metals had a median error of 47% (0.09 eV; always guessing the measured median gives 34%), too strong in 6 of 14, with the right sign in 10 of 11 changes over 0.1 eV. Lone atoms' binding, nearly all on metals, had a median error of 26% (0.53 eV; always guessing the measured median gives 15%), too strong in 21 of 26, with the right sign in 48 of 62 changes over 0.1 eV. Whether the flat cluster of six is the lower gave the observed wetting in 50 of 59 pairs, and wrongly said 'wets' in 9 and 'does not wet' in 0, while guessing that metals alone are wetted gets 50. No nitride, silica or passivated face was among these. A search of twice the effort from another seed, on 25 random pairs of this sort, ended over 0.1 eV lower for 8 of 129 structures and as much higher for 1 (by at most 1.2 eV, or 11% of that one's binding against free atoms). It found 6 forms that the first hadn't, and missed 3. With a denser mesh (and a metal one layer thicker) or a wider sheet, the binding per atom of 12 clusters of four against free atoms moved by at most 0.09 eV (2%). Heaped less flat moved by at most 0.11 eV (10% of its mean size), but for one case whose new search missed the lowest heap, by 2.0 eV.", "energies_eV": {"heaped less flat, for the whole cluster (positive if flat is lower)": {"r²SCAN+rVV10": 0.12, "RPBE": 0.03, "PBEsol": 0.12}, "binding per atom, against lone adatoms": {"r²SCAN+rVV10": 0.51, "RPBE": 0.39, "PBEsol": 0.49}, "binding of the last atom, against a lone adatom": {"r²SCAN+rVV10": 0.71, "RPBE": 0.54, "PBEsol": 0.68}, "energy per atom over the bulk metal": {"r²SCAN+rVV10": 0.88, "RPBE": 0.7, "PBEsol": 0.84}, "binding per atom, against free atoms": {"r²SCAN+rVV10": 3.26, "RPBE": 2.33, "PBEsol": 3.24}, "binding against two clusters, of 4 and 2 atoms": {"r²SCAN+rVV10": 1.16, "RPBE": 0.89, "PBEsol": 1.09}, "binding against two clusters, of 3 and 3 atoms": {"r²SCAN+rVV10": 1.28, "RPBE": 0.99, "PBEsol": 1.22}}, "agreement_on_the_sign": {"heaped less flat, for the whole cluster (positive if flat is lower)": "too close to tell, as a value is within 0.05 eV of zero", "binding per atom, against lone adatoms": "all 3 methods agree"}, "structures_in_r²SCAN+rVV10": {"surface_cell_ang": [[11.53, 0.0], [5.77, 9.99]], "flat": {"shape": "planar", "raised_atoms": 0, "distances_between_neighbours_ang": [2.45, 2.45, 2.45, 2.45, 2.45, 2.45, 2.45, 2.45, 2.45], "each_atom's_nearest_in_the_slab_ang": ["Ag 2.53, Ag 2.53, Ag 2.82", "Ag 2.61, Ag 2.71, Ag 2.71", "Ag 2.61, Ag 2.71, Ag 2.71", "Ag 2.53, Ag 2.53, Ag 2.81", "Ag 2.61, Ag 2.71, Ag 2.71", "Ag 2.53, Ag 2.53, Ag 2.81"], "heights_over_the_clean_slab's_highest_atom_but_H_ang": [1.97, 1.97, 1.97, 1.97, 1.97, 1.97], "largest_move_of_a_slab_atom_but_H_ang": 0.22, "bader_charge_e": 0.19, "atoms'_Hirshfeld_moments_muB": [0.0, 0.0, 0.0, 0.0, 0.0, 0.0], "moment_of_the_cell_muB": 0.0, "work_function_eV": 4.3, "binding_within_the_cluster_lifted_off_and_frozen_eV": 11.97, "binding_of_that_frozen_cluster_to_the_slab_eV": 7.59, "distance_to_its_periodic_image_ang": 6.6, "atoms_from_its_middle_ang": ["Cu -2.45 -1.41 0.00", "Cu -1.22 0.71 0.00", "Cu 1.22 0.71 0.00", "Cu 0.00 2.83 0.00", "Cu 0.00 -1.41 0.00", "Cu 2.45 -1.42 0.00"], "nearest_slab_atoms_ang": ["Ag 2.93 0.05 -2.00", "Ag 1.51 2.52 -2.00", "Ag -2.94 0.05 -2.00", "Ag -1.42 -2.57 -2.00", "Ag 1.42 -2.57 -2.00", "Ag -1.52 2.51 -2.00", "Ag 0.00 0.00 -2.19", "Ag 0.00 4.96 -1.83", "Ag 4.30 -2.48 -1.83", "Ag -4.30 -2.48 -1.84"]}, "heaped": {"shape": "three-dimensional", "raised_atoms": 1, "distances_between_neighbours_ang": [2.36, 2.37, 2.37, 2.38, 2.38, 2.44, 2.44, 2.5, 2.52, 2.52], "each_atom's_nearest_in_the_slab_ang": ["Ag 2.58, Ag 2.59, Ag 2.67", "Ag 3.23", "Ag 2.51, Ag 2.60", "Ag 2.58, Ag 2.59, Ag 2.67", "Ag 2.51, Ag 2.60", "Ag 2.57, Ag 2.57, Ag 2.75"], "heights_over_the_clean_slab's_highest_atom_but_H_ang": [1.98, 3.04, 1.99, 1.98, 1.99, 1.91], "largest_move_of_a_slab_atom_but_H_ang": 0.21, "bader_charge_e": 0.17, "atoms'_Hirshfeld_moments_muB": [0.0, 0.0, 0.0, 0.0, 0.0, 0.0], "moment_of_the_cell_muB": 0.0, "work_function_eV": 4.41, "binding_within_the_cluster_lifted_off_and_frozen_eV": 12.13, "binding_of_that_frozen_cluster_to_the_slab_eV": 7.3, "distance_to_its_periodic_image_ang": 7.4, "atoms_from_its_middle_ang": ["Cu -2.08 0.24 -0.17", "Cu 0.02 0.01 0.89", "Cu 1.56 -1.46 -0.16", "Cu -0.83 -1.92 -0.17", "Cu -0.48 2.08 -0.16", "Cu 1.81 1.05 -0.24"], "nearest_slab_atoms_ang": ["Ag 0.79 2.16 -2.31", "Ag 2.27 -0.39 -2.31", "Ag -0.67 -0.39 -2.24", "Ag -2.20 -2.92 -2.12", "Ag -3.63 -0.45 -2.12", "Ag -2.21 2.08 -2.10", "Ag 0.70 -2.96 -2.10", "Ag 3.62 2.09 -2.04", "Ag 3.56 -2.91 -2.04", "Ag -0.74 4.53 -2.04"]}}, "lone_adatom": {"binding_against_the_free_atom_eV": {"r²SCAN+rVV10": 2.75, "RPBE": 1.95, "PBEsol": 2.75}, "in_r²SCAN+rVV10": {"each_atom's_nearest_in_the_slab_ang": ["Ag 2.52, Ag 2.52, Ag 2.52"], "heights_over_the_clean_slab's_highest_atom_but_H_ang": [1.85], "largest_move_of_a_slab_atom_but_H_ang": 0.04, "bader_charge_e": 0.05, "atoms'_Hirshfeld_moments_muB": [0.0], "moment_of_the_cell_muB": 0.0, "work_function_eV": 4.3}}, "free_atom's_unpaired_electrons": {"r²SCAN+rVV10": 1.0, "RPBE": 1.0, "PBEsol": 1.0}, "bulk_metal_cohesive_energy_eV": {"r²SCAN+rVV10": 4.14, "RPBE": 3.04, "PBEsol": 4.08}, "clean_slab_in_r²SCAN+rVV10": {"work_function_eV": 4.53}, "other_runs": "Those of the lone adatom, the clean slab and the other references are in this pair's record of two atoms, and each smaller cluster's in its own.", "run_times": ["search for a cluster's structures on the learned potential PET-MAD-S v1.6.0 (70 atoms): 287 s on 8 vCPUs (Intel Xeon).", "search for a cluster's structures on the learned potential PET-OMat-S v1.0.0 (70 atoms): 201 s on 8 vCPUs (AMD EPYC).", "r²SCAN+rVV10 points of a first look at a cluster (first steps chosen on PET-MAD-S v1.6.0, corrected to them), in the DFT code, 13 runs (70 atoms): 70 to 106 s each on 8 vCPUs (AMD EPYC).", "r²SCAN+rVV10 points of a first look at a cluster (first steps chosen on PET-OMat-S v1.0.0, corrected to them), in the DFT code, 8 runs (70 atoms): 72 to 96 s each on 8 vCPUs (AMD EPYC).", "r²SCAN+rVV10 points that relax a cluster, with the search for lower states (first steps chosen on PET-MAD-S v1.6.0, corrected to them), in the DFT code, 3 runs (70 atoms): 385 to 515 s each on 16 vCPUs (AMD EPYC).", "r²SCAN+rVV10 points that relax a cluster, with the search for lower states (first steps chosen on PET-OMat-S v1.0.0, corrected to them), in the DFT code (70 atoms): 395 s on 16 vCPUs (AMD EPYC).", "RPBE points that relax a cluster, with the search for lower states (first steps chosen on PET-MAD-S v1.6.0, corrected to them), in the DFT code (70 atoms): 222 s on 16 vCPUs (AMD EPYC).", "PBEsol points that relax a cluster, with the search for lower states (first steps chosen on PET-MAD-S v1.6.0, corrected to them), in the DFT code (70 atoms): 205 s on 16 vCPUs (AMD EPYC).", "r²SCAN+rVV10 single points of a cluster lifted off its slab, with the search for lower states, in the DFT code, 2 runs (6 atoms): 47 to 49 s each on 8 vCPUs (AMD EPYC).", "RPBE points that relax a cluster, with the search for lower states (first steps chosen on PET-OMat-S v1.0.0, corrected to them), in the DFT code (70 atoms): 212 s on 16 vCPUs (AMD EPYC).", "PBEsol points that relax a cluster, with the search for lower states (first steps chosen on PET-OMat-S v1.0.0, corrected to them), in the DFT code (70 atoms): 317 s on 16 vCPUs (AMD EPYC)."]}